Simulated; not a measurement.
{"formula": "Fr2ZnSe2", "space_group": "Ibam", "property": "band gap", "method": {"name": "HSE06, without phonons or spin–orbit coupling, but for the values that name the coupling", "program": "dft", "known_error": "In our tests on 150 semiconductors to which it gave 1 to 4 eV, HSE06 missed the measured gap by 0.3 eV on average, and was up to about 1 eV too narrow in ionic ones."}, "notes": ["HSE06's band edges were sought on its k-mesh, at points where the ground state's bands lie at or near their edges, and where its own levels pointed to a narrower gap. So a place that symmetry doesn't fix is usually taken from those bands, and is only rough.", "The change that spin–orbit coupling makes to the gap is from HSE06 made self-consistent with it.", "In our tests on 16 gaps under 4 eV, HSE06 with the coupling was 0.2 eV narrower than measured on average, and it can be 1 eV narrower in an ionic crystal.", "Coordinates of k are in the reciprocal axes of the conventional cell.", "The remaining notes are on the crystal's structure and ground state.", "Nearly all the compounds of Fr from which the hull is built are copies of like elements' compounds, so a missing competing phase is likelier than usual."], "structure": {"cell": {"a": 7.497, "b": 14.561, "c": 6.671}, "sites": [["Fr", "8j", 0.1693, 0.351, 0], ["Zn", "4a", 0, 0, 0.25], ["Se", "8j", 0.1721, 0.0929, 0]], "relaxed_in": "r²SCAN+rVV10", "starting_structure": "a guess, made by putting other elements into another crystal's structure, with its cell estimated from like compounds, by learned potentials and a fit to DFT's volumes"}, "values": {"band_gap_eV": 2.72, "gap_type": "indirect", "valence_top_at": "near k = (0, 0.84, 0.26)", "conduction_bottom_at": "Γ", "least_direct_gap_eV": 2.85, "least_direct_gap_at": "Γ", "band_gap_with_spin_orbit_eV": 2.62, "least_direct_gap_with_spin_orbit_eV": 2.69}, "ground_state": {"method": "r²SCAN+rVV10", "program": "dft", "energy_above_hull_meV_per_atom": 0, "band_gap_eV": 2.27, "band_gap_with_spin_orbit_eV": 2.22, "magnetic_order": "none"}, "run_times": {"this_property": ["HSE06 single point with band energies, 2 runs (10 atoms): 18 s (16 k-points, bands at 1 k-point) and 35 s (32 k-points, bands at 5 k-points) on 32 vCPUs (Intel Xeon).", "HSE06+SOC single point with band energies (10 atoms, 16 k-points, bands at 1 k-point): 10 min on 32 vCPUs (Intel Xeon).", "Together these used 5.9 vCPU-hours."]}}